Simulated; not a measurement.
{"formula": "Cs3Ru2As3", "space_group": "P2_1/m", "property": "orbital make-up of the electronic states", "method": {"name": "r²SCAN+rVV10, with Löwdin's projections of the states", "program": "our DFT code", "known_error": "In our tests on 61 crystals, our DFT code and VASP agreed within 0.05 eV on a centre and 1 point on a share nine times in ten, but another choice of orbitals often changes a share by 10 to 60% of itself, and typically moves a centre by 0.1 eV, or by 0.3 for an early metal's d and 0.7 for a metal's p."}, "notes": ["Our DFT code projects the states on free atoms' orbitals, made orthogonal by Löwdin's method, and our own script averages over energy, so counts and shares are approximate.", "A shell's centre is the mean energy of the middle 80% of its filled states, over all its element's atoms, and its marks are the means around their 10% and 90% points. Its count includes its share of the bonds, so a formally empty shell has one too.", "Energies are from the Fermi level, and states are counted down to −12 eV, or −17 for Cs 5p, As 4s and As 4p. A shell may have gaps between its marks, so its centre is a mean and needn't be a level. Weight in a distant band can pull a mark far out, and the centre too.", "Densities of states are of both spins, and are converged to about 5%, except beside narrow peaks and in dips. Those at the Fermi level are averaged over about 0.1 eV, so beside a steep edge they take in its tail.", "The empty d shell of Cs isn't projected on, though those of Ca, Sr and Ba are. So the other atoms' figures take in part of that weight, and can read up to about a fifth higher than they would beside one of those three.", "The rest of the states lies in shells that aren't named, such as most elements' outer s, or in no orbital, as between the atoms. Most metals' empty p shells aren't projected on, so their neighbours' counts and shares take in part of that weight.", "These states are calculated without spin–orbit coupling, which would split Cs 5p."], "values": {"filled_shells": {"Cs 5p": {"electrons_per_atom": 5.9, "centre_eV": -10.34, "lower_mark_eV": -11.4, "upper_mark_eV": -9.7}, "Ru 4d": {"electrons_per_atom": 7.4, "centre_eV": -2.61, "lower_mark_eV": -5.0, "upper_mark_eV": -0.7}, "As 4s": {"electrons_per_atom": 1.7, "centre_eV": -11.16, "lower_mark_eV": -12.1, "upper_mark_eV": -7.7}, "As 4p": {"electrons_per_atom": 3.8, "centre_eV": -3.13, "lower_mark_eV": -4.9, "upper_mark_eV": -1.0}}, "states_at_the_fermi_level_per_eV_per_atom": 0.64, "mean_states_per_eV_per_atom_in_ranges_from_the_fermi_level": {"−1.5 to 0 eV": 0.56, "−0.3 to 0 eV": 0.49, "0 to 0.3 eV": 0.46, "0 to 1.5 eV": 0.5}, "shares_at_the_fermi_level_percent": {"As 4p": 43, "Ru 4d": 42, "the rest": 15}, "states_at_the_fermi_level_per_eV_per_atom_of_its_element": {"Ru 4d": 1.07, "As 4s": 0.004, "As 4p": 0.73}}, "structure": {"cell": {"a": 7.984, "b": 5.844, "c": 10.531, "beta": 109.13}, "sites": [["Cs", "2e", 0.0297, 0.25, 0.3988], ["Cs", "2e", 0.6551, 0.25, 0.056], ["Cs", "2e", 0.9669, 0.25, 0.8527], ["Ru", "4f", 0.4919, -0.0002, 0.3609], ["As", "2e", 0.3104, 0.25, 0.1949], ["As", "2e", 0.3385, 0.25, 0.7239], ["As", "2e", 0.6733, 0.25, 0.5369]], "relaxed_in": "r²SCAN+rVV10", "starting_structure": "a guess, made by putting other elements into another crystal's structure, and relaxing or resizing it with learned potentials"}, "ground_state": {"method": "r²SCAN+rVV10", "program": "our DFT code", "energy_above_hull_meV_per_atom": 0, "magnetic_order": "none"}, "notes_on_the_results": {"notes": ["Within 1.5 eV of the Fermi level the density of states, per eV and atom and averaged over about 0.1 eV, is highest (0.90) at −0.90 eV. It stays above half of that from −1.43 to −0.58 eV. Within 1.5 eV of the Fermi level it is lowest (0.25) at +0.65 eV."]}, "run_times": {"this_property": ["Our DFT code, r²SCAN+rVV10 single point with density of states (16 atoms, 120 k-points, 693-point k-mesh for the density of states): 2.6 min on 16 vCPUs (Intel Xeon)."]}}